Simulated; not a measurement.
{"series": "Ordered monolayers: R = dodecyl; bare Cu(100); 4.51 molecules per nm²", "what_changes": "the head", "about": "These values are gathered from the members' own records, and the series may have further members that aren't given here. A pair of members is compared in the methods that have both. The methods disagree on it if two put it in opposite orders, each by more than any stated margin, and it's otherwise too close to tell if one is within that margin. Signs are counted likewise. A percentage is null where the mean size is within the margin. Agreement between methods doesn't show that they're right.", "quantities": [{"quantity": "the energy of the equation, per molecule, in eV", "methods_and_checks": ["Plane-wave PAW DFT in VASP 6.6.1, at 0 K with no vibrations. rev-vdW-DF2 relaxed the structures, and r²SCAN+rVV10, optB88-vdW and BEEF-vdW are single points on those. These calculations missed our marks against measured monolayers, as their changes of work function are off by 69 to 87%, mostly too negative, and their energies are unchecked. A second, harder search of 55 random layers found a packing over 0.1 eV lower for 3 of them, by up to 0.3 eV (16%). It moved their changes of work function, which depend strongly on the packing, by about 0.14 eV (12%) on average, and by up to 1.6 eV."], "members": [{"member": "R–COOH → RCOO* + ½ H₂", "rev-vdW-DF2": -1.88, "r²SCAN+rVV10": -2.13, "optB88-vdW": -2.38, "BEEF-vdW": -1.54}, {"member": "R–C≡CH → RCC* + ½ H₂", "rev-vdW-DF2": -1.96, "r²SCAN+rVV10": -2.3, "optB88-vdW": -2.27, "BEEF-vdW": -1.25}, {"member": "R–OH → RO* + ½ H₂", "rev-vdW-DF2": -1.38, "r²SCAN+rVV10": -1.58, "optB88-vdW": -1.83, "BEEF-vdW": -0.96}, {"member": "R–PO(OH)₂ → RPO₃* + H₂", "note": "This layer is overcrowded: in rev-vdW-DF2 that of 3.94 per nm², at -2.20 eV a molecule, is lower even per area.", "rev-vdW-DF2": -1.91, "r²SCAN+rVV10": -2.34, "optB88-vdW": -2.45, "BEEF-vdW": -1.32}, {"member": "R–PO(OH)₂ → RPO₃H* + ½ H₂", "rev-vdW-DF2": -2.68, "r²SCAN+rVV10": -3.02, "optB88-vdW": -3.23, "BEEF-vdW": -2.03}, {"member": "R–SH → RS* + ½ H₂", "rev-vdW-DF2": -2.36, "r²SCAN+rVV10": -2.66, "optB88-vdW": -2.7, "BEEF-vdW": -1.82}, {"member": "R–SO₃H → RSO₃* + ½ H₂", "rev-vdW-DF2": -2.31, "r²SCAN+rVV10": -2.67, "optB88-vdW": -2.85, "BEEF-vdW": -1.88}], "agreement": {"margin": 0.1, "all methods": {"on_each_member's_sign": {"agree": 7, "disagree": 0}, "on_each_pair's_order": {"agree": 17, "disagree": 2, "too_close_to_tell": 2}}, "r²SCAN+rVV10 against rev-vdW-DF2": {"on_each_member's_sign": {"agree": 7, "disagree": 0}, "on_each_pair's_order": {"agree": 17, "disagree": 0, "too_close_to_tell": 4}, "mean_difference": -0.317, "mean_absolute_difference_as_percent_of_the_mean_size": 15.3, "mean_absolute_difference_in_changes_between_members_as_percent_of_their_mean_size": 18.1}, "optB88-vdW against rev-vdW-DF2": {"on_each_member's_sign": {"agree": 7, "disagree": 0}, "on_each_pair's_order": {"agree": 17, "disagree": 0, "too_close_to_tell": 4}, "mean_difference": -0.461, "mean_absolute_difference_as_percent_of_the_mean_size": 22.3, "mean_absolute_difference_in_changes_between_members_as_percent_of_their_mean_size": 23.0}, "BEEF-vdW against rev-vdW-DF2": {"on_each_member's_sign": {"agree": 7, "disagree": 0}, "on_each_pair's_order": {"agree": 17, "disagree": 0, "too_close_to_tell": 4}, "mean_difference": 0.526, "mean_absolute_difference_as_percent_of_the_mean_size": 25.4, "mean_absolute_difference_in_changes_between_members_as_percent_of_their_mean_size": 32.9}}}, {"quantity": "the change of work function, in eV", "methods_and_checks": ["Plane-wave PAW DFT in VASP 6.6.1, at 0 K with no vibrations. rev-vdW-DF2 relaxed the structures, and r²SCAN+rVV10, optB88-vdW and BEEF-vdW are single points on those. These calculations missed our marks against measured monolayers, as their changes of work function are off by 69 to 87%, mostly too negative, and their energies are unchecked. A second, harder search of 55 random layers found a packing over 0.1 eV lower for 3 of them, by up to 0.3 eV (16%). It moved their changes of work function, which depend strongly on the packing, by about 0.14 eV (12%) on average, and by up to 1.6 eV."], "members": [{"member": "R–COOH → RCOO* + ½ H₂", "rev-vdW-DF2": -0.79, "r²SCAN+rVV10": -0.82, "optB88-vdW": -0.68, "BEEF-vdW": -0.6}, {"member": "R–C≡CH → RCC* + ½ H₂", "rev-vdW-DF2": -1.74, "r²SCAN+rVV10": -1.79, "optB88-vdW": -1.71, "BEEF-vdW": -1.62}, {"member": "R–OH → RO* + ½ H₂", "rev-vdW-DF2": -1.15, "r²SCAN+rVV10": -1.14, "optB88-vdW": -1.1, "BEEF-vdW": -0.98}, {"member": "R–PO(OH)₂ → RPO₃* + H₂", "note": "This layer is overcrowded: in rev-vdW-DF2 that of 3.94 per nm², at -2.20 eV a molecule, is lower even per area.", "rev-vdW-DF2": -0.03, "r²SCAN+rVV10": 0.07, "optB88-vdW": 0.0, "BEEF-vdW": 0.22}, {"member": "R–PO(OH)₂ → RPO₃H* + ½ H₂", "rev-vdW-DF2": -0.84, "r²SCAN+rVV10": -0.85, "optB88-vdW": -0.79, "BEEF-vdW": -0.66}, {"member": "R–SH → RS* + ½ H₂", "rev-vdW-DF2": -1.91, "r²SCAN+rVV10": -1.96, "optB88-vdW": -1.87, "BEEF-vdW": -1.74}, {"member": "R–SO₃H → RSO₃* + ½ H₂", "rev-vdW-DF2": -1.17, "r²SCAN+rVV10": -1.19, "optB88-vdW": -1.18, "BEEF-vdW": -0.97}], "agreement": {"margin": 0.3, "all methods": {"on_each_member's_sign": {"agree": 6, "disagree": 0, "too_close_to_tell": 1}, "on_each_pair's_order": {"agree": 17, "disagree": 0, "too_close_to_tell": 4}}, "r²SCAN+rVV10 against rev-vdW-DF2": {"on_each_member's_sign": {"agree": 6, "disagree": 0, "too_close_to_tell": 1}, "on_each_pair's_order": {"agree": 17, "disagree": 0, "too_close_to_tell": 4}, "mean_difference": -0.00714, "mean_absolute_difference_as_percent_of_the_mean_size": 3.5, "mean_absolute_difference_in_changes_between_members_as_percent_of_their_mean_size": 7.5}, "optB88-vdW against rev-vdW-DF2": {"on_each_member's_sign": {"agree": 6, "disagree": 0, "too_close_to_tell": 1}, "on_each_pair's_order": {"agree": 18, "disagree": 0, "too_close_to_tell": 3}, "mean_difference": 0.0429, "mean_absolute_difference_as_percent_of_the_mean_size": 4.2, "mean_absolute_difference_in_changes_between_members_as_percent_of_their_mean_size": 5.3}, "BEEF-vdW against rev-vdW-DF2": {"on_each_member's_sign": {"agree": 6, "disagree": 0, "too_close_to_tell": 1}, "on_each_pair's_order": {"agree": 18, "disagree": 0, "too_close_to_tell": 3}, "mean_difference": 0.183, "mean_absolute_difference_as_percent_of_the_mean_size": 16.8, "mean_absolute_difference_in_changes_between_members_as_percent_of_their_mean_size": 6.0}}}]}